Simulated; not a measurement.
{"material": "F-43m ZnS(110) on Fm-3m CaF₂(110)", "family": "junctions of semiconductors and insulators", "design": {"substrate": "CaF2", "film": "ZnS", "fit": 1}, "method": "One abrupt interface between two stoichiometric slabs in vacuum, at 0 K, with the film strained to the substrate. Indices are on the axes of each space group's standard setting. Each crystal was relaxed beforehand in r²SCAN+rVV10 in VASP. The learned potential PET-MAD ranked its faces and endings, and with D3 chose the arrangement, and but for magnetic metals and some other magnets set the film's thinning and inner displacements and each slab's far face, which DFT holds as they are. r²SCAN+rVV10 in our DFT code (PAW, 480 eV, dipole correction) relaxed up to 6 Å on each side of the interface, and the same atoms of each slab alone, for up to three pairs of endings. The values are those of the pair with the highest work of separation less the cost of its two cuts, which is the potential's less what the bare slabs gain in DFT. Band edges are those of the unstrained bulk crystals in HSE06, plus any spin–orbit shift from r²SCAN in VASP, lined up by the atoms' potentials in each slab's middle, and followed to the interface along any field there.", "check_against_measurements": {"summary": "The valence offsets were compared with published measurements on 103 pairs, whatever face was measured, and the conduction offsets on 40, many of them derived from measured gaps. They were 0.91 and 0.93 eV off (root mean square). Half of the valence offsets were within 0.38 eV, but 19 missed by over 1 eV, and the worst by 3.9 eV. Sorted afterwards, those with a face that is said to be made neutral by a partly filled plane, or with a warning of a field, did no better than predicting no change, and those with a gap of over 6 eV were about 1.2 eV off. The work and the dipole are unchecked. About a fifth of the library was added after this comparison: most of its magnets, ordered alloys and semimetals, every crystal of over 24 atoms, and those with Pr, Nd or a noble gas.", "properties": {"valence offset": {"bar": "missed, with a mean error in a change of 0.92 eV, against a bar of 0.35 and 1.76 for predicting no change", "least_change_taken_as_resolved": "0.95 eV"}, "conduction offset": {"bar": "missed, with a mean error in a change of 0.70 eV, against a bar of 0.35 and 1.42 for predicting no change", "least_change_taken_as_resolved": "0.95 eV"}}}, "known_limit": "Our DFT code often warns that a k-mesh, which is shifted off Γ, lacks the crystal's symmetry. For 107 bulk crystals with that warning, the HSE06 gaps were within 0.1 eV of VASP's. Its effect on the slabs is untested.", "warnings": ["Nothing tests how far the two crystals would react in time, or whether this interface could be grown. Other faces, endings or oxygen contents can give very different values."], "substrate": {"formula": "CaF2", "space_group": "Fm-3m", "lattice_lengths_A": [5.427, 5.427, 5.427], "face": "(110)", "cells_in_the_ending": 1, "outer_planes_before_relaxing": "CaF₂, CaF₂ at 1.9 Å", "on_the_relaxed_bare_face": "each element's outermost atom lies at a depth of 0.0 Å for F and 0.2 Å for Ca", "hse06_gap_eV": 9.49, "r2scan_rvv10_gap_without_spin_orbit_coupling_eV": 7.94, "spin_orbit_coupling_included": false, "bare_ionisation_energy_eV": 8.77, "bare_electron_affinity_eV": -0.72}, "film": {"formula": "ZnS", "space_group": "F-43m", "lattice_lengths_A": [5.37, 5.37, 5.37], "face": "(110)", "cells_in_the_ending": 1, "outer_planes_before_relaxing": "ZnS, ZnS at 1.9 Å", "on_the_relaxed_bare_face": "each element's outermost atom lies at a depth of 0.0 Å for S and 0.6 Å for Zn", "note": "The lattice lengths are the unstrained crystal's, and the bare levels the strained film's.", "hse06_gap_eV": 3.4, "r2scan_rvv10_gap_without_spin_orbit_coupling_eV": 2.7, "spin_orbit_coupling_included": true, "bare_ionisation_energy_eV": 6.78, "bare_electron_affinity_eV": 3.38}, "fit": "1 cell of ZnS(110) on 1 of CaF₂(110), with [1-10] along [1-10], in 20.8 Å² and 50 atoms; the film is strained by +1.1% and +1.1% in the plane and −0.7% along its normal", "values": {"valence_offset_eV": 3.96, "conduction_offset_eV": -2.13, "work_of_separation_J_per_m2": 0.8, "shortest_distance_across_A": 2.08, "interface_dipole_eV": 1.96, "alignment": "straddling (type I), with the lower conduction edge in ZnS and the higher valence edge in ZnS"}, "standard_errors": {}, "definitions": {"valence_offset_eV": "The film's valence edge less the substrate's.", "conduction_offset_eV": "The film's conduction edge less the substrate's.", "work_of_separation_J_per_m2": "The energy to part the interface into two relaxed slabs, with the film still strained.", "shortest_distance_across_A": "The shortest distance between an atom of the substrate and one of the film.", "interface_dipole_eV": "How far joining raises the film's levels against the substrate's, from where a common vacuum level puts them."}, "search": ["the learned potential PET-MAD, with D3's dispersion, relaxed 32 placings, and has a work of separation of 0.90 J/m² for this one", "CaF₂ ends, before relaxing and in one cell of its face, in CaF₂, CaF₂ at 1.9 Å", "ZnS ends, before relaxing and in one cell of its face, in ZnS, ZnS at 1.9 Å"], "other_endings": [], "bonding": "shortest distance across 2.08 Å (Zn–F, the film's atom first); contacts within 1.17 times their covalent radii and 0.7 Å of both atoms' shortest: Zn–F 4.8 per nm² at 2.08 Å, S–Ca 4.8 per nm² at 2.83 Å", "structure": {"cell_A": [[3.837, 0.0, 0.0], [0.0, 5.427, 0.0], [0.0, 0.0, 50.4]], "symbols": "Ca F F Ca F F Ca F F Ca F F Ca F F Ca F F Ca F F Ca F F Ca F F Ca F F Zn S Zn S Zn S Zn S Zn S Zn S Zn S Zn S Zn S Zn S", "substrate_atoms": 30, "positions_from_the_learned_potential_A": [[1.92, 2.71, 7.11], [0.0, 4.0, 6.93], [0.0, 1.43, 6.93], [0.0, 5.43, 8.78], [1.92, 1.35, 8.89], [1.92, 4.08, 8.89], [1.92, 2.71, 10.81], [0.0, 4.07, 10.77], [0.0, 1.35, 10.77], [0.0, 0.0, 12.7], [1.92, 1.36, 12.7], [1.92, 4.07, 12.7], [1.92, 2.71, 14.62], [0.0, 4.07, 14.62], [0.0, 1.36, 14.62], [0.0, 0.0, 16.54], [1.92, 1.36, 16.54], [1.92, 4.07, 16.54], [1.92, 2.71, 18.46], [0.0, 4.07, 18.46], [0.0, 1.36, 18.46], [3.84, 0.01, 20.35], [1.92, 1.36, 20.37], [1.92, 4.07, 20.44], [1.91, 2.68, 22.3], [0.0, 4.07, 22.45], [3.83, 1.37, 22.22], [3.83, 0.1, 24.2], [1.92, 1.24, 24.0], [1.92, 4.12, 24.75], [3.83, 0.14, 42.92], [1.91, 4.53, 43.47], [1.92, 3.24, 41.56], [3.83, 1.9, 41.47], [3.83, 0.52, 39.57], [1.92, 4.6, 39.62], [1.92, 3.24, 37.71], [3.83, 1.9, 37.71], [3.83, 0.52, 35.83], [1.92, 4.61, 35.83], [1.92, 3.24, 33.94], [3.83, 1.9, 33.94], [3.83, 0.52, 32.06], [1.92, 4.61, 32.05], [1.92, 3.24, 30.14], [3.83, 1.9, 30.2], [3.83, 0.53, 28.31], [1.91, 4.61, 28.26], [1.91, 3.07, 26.5], [3.83, 1.86, 26.44]], "relaxed_positions_A": [[1.92, 2.71, 7.11], [0.0, 4.0, 6.93], [0.0, 1.43, 6.93], [0.0, 5.43, 8.78], [1.92, 1.35, 8.89], [1.92, 4.08, 8.89], [1.92, 2.71, 10.81], [0.0, 4.07, 10.77], [0.0, 1.35, 10.77], [0.0, 0.0, 12.7], [1.92, 1.36, 12.7], [1.92, 4.07, 12.7], [1.92, 2.71, 14.62], [0.0, 4.07, 14.62], [0.0, 1.36, 14.62], [0.0, 0.0, 16.54], [1.92, 1.36, 16.54], [1.92, 4.07, 16.54], [1.92, 2.71, 18.46], [0.0, 4.07, 18.46], [0.0, 1.36, 18.46], [3.84, 0.01, 20.37], [1.92, 1.36, 20.35], [1.92, 4.07, 20.4], [1.92, 2.7, 22.31], [-0.0, 4.09, 22.38], [3.84, 1.4, 22.19], [3.84, 0.06, 24.16], [1.92, 1.16, 23.91], [1.92, 4.04, 24.6], [3.83, 0.15, 42.85], [1.91, 4.53, 43.4], [1.92, 3.24, 41.49], [3.83, 1.9, 41.4], [3.84, 0.52, 39.5], [1.92, 4.6, 39.54], [1.92, 3.24, 37.64], [3.84, 1.9, 37.64], [3.84, 0.53, 35.76], [1.92, 4.62, 35.76], [1.92, 3.24, 33.87], [3.84, 1.9, 33.87], [3.84, 0.53, 31.98], [1.92, 4.62, 31.98], [1.92, 3.25, 30.09], [3.84, 1.91, 30.11], [3.84, 0.53, 28.24], [1.92, 4.61, 28.18], [1.92, 3.06, 26.44], [3.84, 1.85, 26.35]], "largest_force_eV_per_A": 0.074}, "run_times": ["structure search with the learned potential PET-MAD and D3 (50 atoms): 85 s on 16 vCPUs (Intel Xeon).", "r²SCAN+rVV10 potentials and edges of a bulk crystal in our DFT code, 2 runs (2 to 3 atoms): 4 to 9 s each on 16 vCPUs (AMD EPYC, Intel Xeon).", "HSE06 band edges of a bulk crystal in our DFT code, 2 runs (2 to 3 atoms): 5 to 9 s each on 16 vCPUs (Intel Xeon).", "r²SCAN+rVV10 relaxation of a slab in our DFT code, 3 runs (20 to 50 atoms): 17 to 138 s each on 16 vCPUs (AMD EPYC).", "r²SCAN+rVV10 single point of a slab in our DFT code, 3 runs (20 to 50 atoms): 14 to 44 s each on 16 vCPUs (AMD EPYC, Intel Xeon)."]}